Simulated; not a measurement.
{"property": "local vibrational modes of a defect", "host": "β-Ga₂O₃", "formula": "Ga2O3", "defect": "Fe on a site of Ga paired with an interstitial H", "symbol": "Fe_Ga–H_i", "charge": "+1", "space_group_of_the_host": "C2/m", "series": ["Local modes of an interstitial H paired with another defect, in β-Ga₂O₃", "Local modes of Fe_Ga–H_i in β-Ga₂O₃, by charge", "Local modes of Fe_Ga–H_i(+1) across hosts"], "method": "Every value is calculated by DFT, and not measured, in the plane-wave PAW program VASP 6.6.1, and is in the meta-GGA r²SCAN unless it's under another method's name. The cell has 80 sites, on the lattice of r²SCAN in our DFT code, with one mean-value k-point, a cutoff of 500 eV and the PAW files Fe_pv, Ga_d_GW, H_GW and O_GW_new. Its charge has a uniform background, and its forces no correction for that. Each run began with a rough one in PBEsol, from neutral atoms, whose mismatch in charge can set off a BRMIX warning there. The form and spin that it starts from were the lowest at this charge in HSE06, in a search of many sites, shapes and spins in our DFT code, on an earlier build, in which this charge is stable for some Fermi levels. That leaves out states whose carrier spreads into the host's bands. Such a search misses a lower form in about 4% of cases. r²SCAN relaxed that start, and moved the light atom (H#1) by ±0.02 Å along three axes. The other force constants began as the perfect supercell's in r²SCAN, with guessed springs for new bonds. Those that a local mode needs were then calculated, by further moves along it, until at least 95% of it lay along calculated moves. That analysis is by our own code. To compare methods, the screened hybrid HSE06 and the GGAs PBEsol and RPBE were each set to relax the defect in that cell, and to move it there along the highest of those modes, up to three (only the highest of a degenerate set), allowing for a small change in their shape. All keep that one lattice. Each method's own would change its values. A stretch's anharmonic levels solve Schrödinger's equation on r²SCAN's curve along that mode alone. That leaves out its coupling to bends, rotation and the neighbours' own motion, which matters most for H between two atoms or in a strong hydrogen bond. There is no dispersion term, spin–orbit coupling, temperature or zero-point expansion of the lattice.", "lab_check": "For modes of H, r²SCAN passed a check against 43 measured lines, mostly stretches, in Si, Ge, III–V and II–VI compounds and oxides. Taking the anharmonic fundamental where one is given, it was 3.3% off on average and 12% at worst, and its changes between defects in one host were 15% off, with the right sign in all 61 that were over 3%. Ten of those stretches have only a harmonic value, which was 5% too high on average. With the same anharmonic shifts, HSE06 was about 4% off (mostly too high), PBEsol 6% (mostly too low) and RPBE 3%. Over both H and heavier atoms, 45 isotope shifts were 4.6% off. Most of the measured lines were read in abstracts, reviews and tables, and no mode in a gap of the host's bands was among them.", "known_error": "In 95 defects in oxides, nitrides and other crystals with wide gaps, a cell of about twice this size changed local modes by 0.5% on average and 2.6% at most, but for one that relaxed otherwise. A 2×2×2 k-mesh changed those of about 120 defects by 0.2% on average and 3% at most. Harder PAW files at 950 eV changed 115 defects' modes by 0.5% on average and 7% at most. Moving every atom changed three defects' by at most 0.2%. A mode near a band's edge can count as local in one cell and not in another, and one can be missed if it's weakly localised, above all in a gap, or if it lies mostly on a displaced neighbour. Under 1,000 cm⁻¹ HSE06's values, which come from its forces, are now and then rough. ", "definitions": "A local mode here lies outside the perfect crystal's phonon bands (over 1% above their top, or in a gap and 2.5% clear of them), and has at least 30% of its kinetic energy on the light atoms and their neighbours. The defect's other atoms may have modes of their own, which are given apart, and only where they were calculated and lie over 2% above the bands. The point group is that of the atoms within about 3 Å of the defect, to 0.05 Å. Modes that it makes degenerate are given as one, at their mean, since the cell's shape and its k-points can split them, and can lower the point group too. Wavenumbers are harmonic unless they're called anharmonic, and are for each element's commonest isotope. Whether a mode shows in infrared absorption or Raman scattering isn't calculated. A light atom's force constants and own wavenumbers are with every other atom held, along its three principal axes, and aren't lines of a spectrum. Its quartiles are those of the wavenumbers among which its kinetic energy along that axis is shared once all atoms move. Inside the host's bands these are rough, since they rest mostly on the perfect crystal's force constants, and are no sharp lines. A small v is a vacancy.", "structure_in_r²SCAN": {"shape": "One H lies between the sites, with 1 O at 1.06 Å. One Fe lies on a 6-fold site of Ga, with 6 O at 1.91 to 2.15 Å and 1 H at 2.49 Å. Those two atoms are 2.49 Å apart.", "point_group": "Cs", "atoms_Å": {"H#1": "0.000 0.000 0.000", "O#2": "0.161 -0.002 -1.045", "Fe#3": "2.313 -0.002 -0.929", "O#4": "-0.250 0.003 1.404", "O#5": "2.529 -1.539 -2.050", "O#6": "2.526 1.534 -2.053"}, "largest_force_left_eV/Å": 0.008}, "electrons_in_r²SCAN": {"net_spin_μB": 5, "moments_in_the_atoms'_spheres_μB": {"O#2": 0.05, "Fe#3": 4.14, "O#5": 0.16, "O#6": 0.16}, "least_gap_within_one_spin_at_the_k_point_eV": 2.49, "energies_of_other_net_spins_above_it_unrelaxed_eV": {"3 μB": 0.96, "7 μB": 3.98}}, "top_of_the_host's_phonon_bands_in_r²SCAN": "809 cm⁻¹, from the force constants of a perfect cell of 170 sites. Those lack the long-range field of the longest longitudinal optical waves, which may lie higher, or in a gap. Without that field a gap among the optical bands can also close, and a mode in it then isn't listed.", "local_modes": [{"r²SCAN_wavenumber_cm⁻¹": 2113, "degeneracy": 1, "lies": "161% above the host's phonon bands", "motion": "It mainly stretches O#2–H#1.", "shares_of_its_kinetic_energy": {"H#1": 0.91, "O#2": 0.08}, "moves_for_a_longest_of_1": {"H#1": "-0.11 0.00 0.99", "O#2": "0.01 0.00 -0.07"}, "changes_of_bonds_with_those_moves": {"H#1–O#2": 1.07}, "isotopes_in_r²SCAN": [{"change": "D in place of H at H#1", "wavenumber_cm⁻¹": 1560, "shift_cm⁻¹": -552.5, "ratio_of_H's_to_D's": 1.354}, {"change": "¹⁸O in place of ¹⁶O at O#2", "wavenumber_cm⁻¹": 2104, "shift_cm⁻¹": -9.1}], "anharmonic_in_r²SCAN": {"fundamental_cm⁻¹": "not given, as the stretch pulls on the neighbours too hard for one coordinate to describe it, which makes its harmonic value rough too", "change_in_O#2–H#1_in_Å_and_energy_in_eV": ["-0.328 3.019", "-0.164 0.399", "0.000 0.000", "0.164 0.103", "0.328 0.218", "0.492 0.447", "0.657 1.526"]}, "by_method_cm⁻¹": {"r²SCAN": 2113, "HSE06": 2172, "PBEsol": 1580, "RPBE": 2080}, "methods'_range_as_%_of_their_mean": 29.8}, {"r²SCAN_wavenumber_cm⁻¹": 1389, "degeneracy": 1, "lies": "72% above the host's phonon bands", "motion": "H#1 moves across its bond to O#2: a bend, or wag.", "shares_of_its_kinetic_energy": {"H#1": 0.96, "O#2": 0.03}, "moves_for_a_longest_of_1": {"H#1": "-0.02 1.00 0.00"}, "isotopes_in_r²SCAN": [{"change": "D in place of H at H#1", "wavenumber_cm⁻¹": 1005, "shift_cm⁻¹": -384.5, "ratio_of_H's_to_D's": 1.383}, {"change": "¹⁸O in place of ¹⁶O at O#2", "wavenumber_cm⁻¹": 1387, "shift_cm⁻¹": -1.9}], "by_method_cm⁻¹": {"r²SCAN": 1389, "HSE06": 1419, "PBEsol": 1404, "RPBE": 1367}, "methods'_range_as_%_of_their_mean": 3.7}, {"r²SCAN_wavenumber_cm⁻¹": 1330, "degeneracy": 1, "lies": "64% above the host's phonon bands", "motion": "H#1 moves across its bond to O#2: a bend, or wag.", "shares_of_its_kinetic_energy": {"H#1": 0.96, "O#2": 0.02}, "moves_for_a_longest_of_1": {"H#1": "-0.99 -0.02 -0.13"}, "isotopes_in_r²SCAN": [{"change": "D in place of H at H#1", "wavenumber_cm⁻¹": 961, "shift_cm⁻¹": -368.7, "ratio_of_H's_to_D's": 1.383}, {"change": "¹⁸O in place of ¹⁶O at O#2", "wavenumber_cm⁻¹": 1328, "shift_cm⁻¹": -1.8}], "by_method_cm⁻¹": {"r²SCAN": 1330, "HSE06": 1354, "PBEsol": 1330, "RPBE": 1300}, "methods'_range_as_%_of_their_mean": 4.1}], "light_atoms_in_r²SCAN": [{"atom": "H#1", "neighbours_Å": {"O#2": 1.057}, "nearest_N_O_or_F_that_it_faces": "O#4, at 1.43 Å from it and 2.48 Å from O#2, with an angle of 179° at the H", "principal_axes": [{"axis": "-0.10 0.00 0.99", "force_constant_eV/Å²": 15.2, "own_wavenumber_cm⁻¹": 2023, "quartiles_cm⁻¹": [2110, 2110, 2110]}, {"axis": "-0.02 1.00 0.00", "force_constant_eV/Å²": 6.93, "own_wavenumber_cm⁻¹": 1367, "quartiles_cm⁻¹": [1390, 1390, 1390]}, {"axis": "0.99 0.02 0.10", "force_constant_eV/Å²": 6.34, "own_wavenumber_cm⁻¹": 1308, "quartiles_cm⁻¹": [1330, 1330, 1330]}], "harmonic_zero_point_energy_saved_by_D_meV": 83}], "bonds_by_method_Å": {"H#1–O#2": {"r²SCAN": 1.057, "HSE06": 1.051, "PBEsol": 1.115, "RPBE": 1.063}, "H#1···O#4": {"r²SCAN": 1.426, "HSE06": 1.417, "PBEsol": 1.334, "RPBE": 1.43}}, "host_crystal": {"primitive_cell_Å": ["0.0000 3.0398 0.0000", "-1.3888 0.0000 5.6410", "6.1283 -1.5199 0.0022"], "supercell_matrices": {"80 sites": [[-1, 1, -1], [2, 0, -1], [-3, -1, -1]]}}, "run_times": ["r²SCAN relaxation, force constants and local modes, in VASP, in the small cell (81 atoms): 6,936 s on 16 vCPUs (AMD EPYC).", "HSE06 relaxation and displacements, in VASP, in the small cell (81 atoms): 10,081 s on 32 vCPUs (AMD EPYC).", "PBEsol relaxation and displacements, in VASP, in the small cell (81 atoms): 1,363 s on 16 vCPUs (AMD EPYC).", "RPBE relaxation and displacements, in VASP, in the small cell (81 atoms): 1,411 s on 16 vCPUs (AMD EPYC).", "r²SCAN single point at another spin, in VASP, in the small cell, 2 runs (81 atoms): 305 to 345 s each on 16 vCPUs (AMD EPYC, Intel Xeon)."]}